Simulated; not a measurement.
{"formula": "ScIr4B", "space_group": "P6/mmm", "property": "Bader charges", "method": {"name": "r²SCAN, with Bader's analysis of the density", "program": "our DFT code", "known_error": "In our tests on over 100 crystals, our DFT code's and VASP's mean charges of an element differed by 0.01 e in the median, and by about 0.3 e at most, in perchlorates, where our DFT code's match a calculation with all the electrons."}, "notes": ["Sites are numbered by element in the order of the structure's list, and are given only where an element's atoms differ by 0.05 e or more.", "A Bader charge is not an oxidation state: in a salt it's usually smaller, and in an alloy it also counts how the atoms share the space.", "Our own script averages the atoms' charges, and gives any maximum of the density on a bond between two like atoms of a non-metal or metalloid to those atoms.", "Electrons between the atoms, as in an electride, count as an atom's unless the density has a maximum there.", "The values leave out spin–orbit coupling."], "values": {"mean_charges_e": {"Sc": 1.78, "Ir": -0.48, "B": 0.14}, "charges_of_unlike_sites_e": {"Ir1": -0.44, "Ir2": -0.49}, "mean_basin_volumes_Å3": {"Sc": 11.1, "Ir": 18.0, "B": 6.2}}, "structure": {"cell": {"a": 5.28, "c": 7.393}, "sites": [["Sc", "1a", 0, 0, 0], ["Sc", "1b", 0, 0, 0.5], ["Ir", "2c", "1/3", "2/3", 0], ["Ir", "6i", 0.5, 0, 0.2937], ["B", "2d", "1/3", "2/3", 0.5]], "relaxed_in": "r²SCAN", "starting_structure": "a guess, made by putting other elements into a known structure and scaling its cell"}, "ground_state": {"method": "r²SCAN", "program": "our DFT code", "energy_above_hull_meV_per_atom": 265, "magnetic_order": "none"}, "run_times": {"this_property": ["Our DFT code, r²SCAN single point with Bader charges (12 atoms, 700 k-points): 78 s on 4 vCPUs (Intel Xeon)."]}}